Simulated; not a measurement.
{"material": "F-43m SiGe(110) on P4mm PbTiO₃(100)", "family": "junctions of semiconductors and insulators", "design": {"substrate": "PbTiO3", "film": "SiGe", "fit": 1}, "method": "One abrupt interface between two stoichiometric slabs in vacuum, at 0 K, with the film strained to the substrate. Each crystal was relaxed beforehand in r²SCAN+rVV10 in VASP. The learned potential PET-MAD ranked its faces and endings, and with D3 chose the arrangement, and but for a ferromagnet set the film's thinning and inner displacements and each slab's far face, which DFT holds as they are. r²SCAN+rVV10 in our DFT code (PAW, 480 eV, dipole correction) relaxed up to 6 Å on each side of the interface, and the same atoms of each slab alone, for up to three pairs of endings. The values are those of the pair with the highest work of separation less what its two cuts cost in the potential. Band edges are those of the unstrained bulk crystals in HSE06, plus any spin–orbit shift from r²SCAN in VASP, lined up by the atoms' potentials in each slab's middle, and followed to the interface along any field there.", "check_against_measurements": {"summary": "The valence offsets were compared with published measurements on 103 pairs, whatever face was measured, and the conduction offsets on 40, many of them derived from measured gaps. They were 0.91 and 0.93 eV off (root mean square). Half of the valence offsets were within 0.38 eV, but 19 missed by over 1 eV, and the worst by 3.9 eV. Sorted afterwards, those with a face that is said to be made neutral by a partly filled plane, or with a warning of a field, did no better than predicting no change, and those with a gap of over 6 eV were about 1.2 eV off. The work and the dipole are unchecked. About a fifth of the library was added after this comparison: most of its magnets, ordered alloys and semimetals, every crystal of over 24 atoms, and those with Pr, Nd or a noble gas.", "properties": {"valence offset": {"bar": "missed, with a mean error in a change of 0.92 eV, against a bar of 0.35 and 1.76 for predicting no change", "least_change_taken_as_resolved": "0.95 eV"}, "conduction offset": {"bar": "missed, with a mean error in a change of 0.70 eV, against a bar of 0.35 and 1.42 for predicting no change", "least_change_taken_as_resolved": "0.95 eV"}}}, "warnings": ["Nothing tests whether the two crystals would react, or whether this interface could be grown. Other faces, endings or oxygen contents can give very different values."], "caution": "Some of these results are doubtful; see the notes after them.", "substrate": {"formula": "PbTiO3", "space_group": "P4mm", "lattice_lengths_A": [3.895, 3.895, 4.133], "face": "(100)", "cells_in_the_ending": 1, "outer_planes_before_relaxing": "TiO₂, PbO at 1.9 Å", "hse06_gap_eV": 2.86, "spin_orbit_coupling_included": true, "bare_ionisation_energy_eV": 6.21, "bare_electron_affinity_eV": 3.36}, "film": {"formula": "SiGe", "space_group": "F-43m", "lattice_lengths_A": [5.53, 5.53, 5.53], "face": "(110)", "cells_in_the_ending": 1, "outer_planes_before_relaxing": "SiGe, SiGe at 2.0 Å", "hse06_gap_eV": 1.01, "spin_orbit_coupling_included": true, "bare_ionisation_energy_eV": 5.11, "bare_electron_affinity_eV": 4.1}, "fit": "3 cells of SiGe(110) on 4 of PbTiO₃(100), with [1-10] along [010], in 64.4 Å² and 178 atoms; the film is strained by −0.4% and −0.4% in the plane and +0.3% along its normal", "values": {"valence_offset_eV": 2.23, "conduction_offset_eV": 0.38, "work_of_separation_J_per_m2": 1.03, "shortest_distance_across_A": 1.62, "interface_dipole_eV": 1.13, "alignment": "staggered (type II), with the lower conduction edge in PbTiO₃ and the higher valence edge in SiGe"}, "standard_errors": {"valence_offset_eV": 0.25, "conduction_offset_eV": 0.25, "interface_dipole_eV": 0.29, "shortest_distance_across_A": 0.01}, "definitions": {"valence_offset_eV": "The film's valence edge less the substrate's.", "conduction_offset_eV": "The film's conduction edge less the substrate's.", "work_of_separation_J_per_m2": "The energy to part the interface into two relaxed slabs, with the film still strained.", "shortest_distance_across_A": "The shortest distance between an atom of the substrate and one of the film.", "interface_dipole_eV": "How far joining raises the film's levels against the substrate's, from where a common vacuum level puts them.", "standard_errors": "Rough allowances for tied endings, a field in a slab or charge in r²SCAN's bands. They aren't statistical, and leave out the method's own error."}, "search": ["the learned potential PET-MAD, with D3's dispersion, relaxed 32 placings of 2 pairs of endings, and has a work of separation of 1.00 J/m² for this one", "PbTiO₃ ends, before relaxing and in one cell of its face, in TiO₂, PbO at 1.9 Å", "SiGe ends, before relaxing and in one cell of its face, in SiGe, SiGe at 2.0 Å"], "other_endings": ["in the same DFT with PbTiO₃ ending in PbO, TiO₂ at 1.9 Å, which ranks 0.00 J/m² behind: valence offset +1.73 eV, conduction offset −0.12 eV, dipole +1.71 eV and work of separation 1.03 J/m²", "another pair of endings ties with the first, in this ranking or in the potential's alone, so its values could have come first"], "bonding": "shortest distance across 1.62 Å (Si–O, the film's atom first); contacts within 1.17 times their covalent radii and 0.7 Å of both atoms' shortest: Si–O 1.6 per nm² at 1.62 Å, Ge–O 3.1 per nm² at 1.93–1.94 Å, Si–Ti 3.1 per nm² at 2.48–2.60 Å, Ge–Ti 1.6 per nm² at 2.98 Å", "structure": {"cell_A": [[3.895, 0.0, 0.0], [0.0, 16.532, 0.0], [0.0, 0.0, 56.0]], "symbols": "Pb O Ti O O Pb O Ti O O Pb O Ti O O Pb O Ti O O Pb O Ti O O Pb O Ti O O Pb O Ti O O Pb O Ti O O Pb O Ti O O Pb O Ti O O Pb O Ti O O Pb O Ti O O Pb O Ti O O Pb O Ti O O Pb O Ti O O Pb O Ti O O Pb O Ti O O Pb O Ti O O Pb O Ti O O Pb O Ti O O Ge Si Ge Si Ge Si Ge Si Ge Si Ge Si Ge Si Ge Si Ge Si Ge Si Ge Si Ge Si H H Ge Si Ge Si Ge Si Ge Si Ge Si Ge Si Ge Si Ge Si Ge Si Ge Si Ge Si Ge Si H H Ge Si Ge Si Ge Si Ge Si Ge Si Ge Si Ge Si Ge Si Ge Si Ge Si Ge Si Ge Si H H", "substrate_atoms": 100, "positions_from_the_learned_potential_A": [[0.01, 16.36, 6.72], [1.95, 2.58, 6.71], [1.95, 2.21, 8.56], [1.94, 0.44, 8.57], [3.89, 2.58, 8.59], [0.01, 16.52, 10.58], [1.94, 2.56, 10.56], [1.95, 2.23, 12.49], [1.95, 0.44, 12.49], [0.0, 2.54, 12.49], [0.0, 0.02, 14.44], [1.95, 2.54, 14.44], [1.95, 2.23, 16.39], [1.95, 0.44, 16.39], [0.0, 2.54, 16.39], [0.0, 0.02, 18.34], [1.95, 2.54, 18.34], [1.98, 2.15, 20.23], [1.94, 0.35, 20.23], [3.89, 2.49, 20.21], [0.17, 0.23, 22.28], [1.9, 2.4, 22.12], [2.07, 2.23, 24.11], [1.94, 0.34, 24.06], [3.89, 2.31, 24.01], [0.01, 3.96, 6.72], [1.95, 6.71, 6.71], [1.95, 6.35, 8.56], [1.94, 4.57, 8.57], [3.89, 6.71, 8.59], [0.01, 4.12, 10.58], [1.94, 6.69, 10.56], [1.95, 6.36, 12.49], [1.95, 4.58, 12.49], [0.0, 6.68, 12.49], [0.0, 4.15, 14.44], [1.95, 6.68, 14.44], [1.95, 6.36, 16.39], [1.95, 4.58, 16.39], [0.0, 6.68, 16.39], [0.0, 4.15, 18.34], [1.95, 6.68, 18.34], [1.95, 6.41, 20.29], [1.94, 4.67, 20.31], [0.0, 6.78, 20.39], [0.08, 4.09, 22.25], [1.94, 6.71, 22.43], [1.95, 6.16, 24.17], [1.94, 4.35, 23.88], [3.89, 5.96, 24.82], [0.01, 8.09, 6.72], [1.95, 10.85, 6.71], [1.95, 10.48, 8.56], [1.94, 8.7, 8.57], [3.89, 10.84, 8.59], [0.01, 8.25, 10.58], [1.94, 10.82, 10.56], [1.95, 10.5, 12.49], [1.95, 8.71, 12.49], [0.0, 10.81, 12.49], [0.0, 8.28, 14.44], [1.95, 10.81, 14.44], [1.95, 10.5, 16.39], [1.95, 8.71, 16.39], [0.0, 10.81, 16.39], [0.0, 8.28, 18.34], [1.95, 10.81, 18.34], [1.95, 10.64, 20.28], [1.94, 8.77, 20.44], [0.0, 10.74, 20.36], [0.03, 8.55, 22.06], [1.94, 10.64, 22.42], [1.97, 11.14, 24.14], [1.93, 7.96, 25.0], [0.02, 10.87, 24.64], [0.01, 12.23, 6.72], [1.95, 14.98, 6.71], [1.95, 14.61, 8.56], [1.94, 12.84, 8.57], [3.89, 14.98, 8.59], [0.01, 12.38, 10.58], [1.94, 14.96, 10.56], [1.95, 14.63, 12.49], [1.95, 12.84, 12.49], [0.0, 14.94, 12.49], [0.0, 12.41, 14.44], [1.95, 14.94, 14.44], [1.95, 14.63, 16.39], [1.95, 12.84, 16.39], [0.0, 14.94, 16.39], [0.0, 12.41, 18.34], [1.95, 14.94, 18.34], [2.0, 14.65, 20.23], [1.94, 12.77, 20.31], [3.89, 14.8, 20.24], [0.12, 13.04, 22.19], [1.88, 14.83, 22.14], [2.1, 14.96, 24.16], [1.95, 12.88, 24.04], [0.0, 14.85, 23.97], [1.91, 7.74, 48.05], [3.86, 6.39, 48.06], [3.86, 5.01, 46.12], [1.91, 9.14, 46.12], [1.9, 7.77, 44.16], [3.85, 6.38, 44.16], [3.85, 5.01, 42.2], [1.9, 9.14, 42.2], [1.9, 7.77, 40.24], [3.85, 6.38, 40.24], [3.85, 10.52, 38.28], [1.9, 9.14, 38.28], [1.9, 7.77, 36.32], [3.85, 6.38, 36.32], [3.85, 5.01, 34.36], [1.9, 9.14, 34.36], [1.9, 7.77, 32.4], [3.85, 6.38, 32.4], [3.85, 5.06, 30.43], [1.91, 9.1, 30.41], [1.92, 7.7, 28.46], [3.87, 6.33, 28.4], [3.87, 4.9, 26.45], [1.92, 8.85, 26.37], [1.91, 8.64, 49.29], [3.86, 5.5, 49.26], [1.91, 13.25, 48.05], [3.86, 11.9, 48.06], [3.86, 10.52, 46.12], [1.91, 14.65, 46.12], [1.9, 13.28, 44.16], [3.85, 11.89, 44.16], [3.85, 10.52, 42.2], [1.9, 14.65, 42.2], [1.9, 13.28, 40.24], [3.85, 11.89, 40.24], [3.85, 16.03, 38.28], [1.9, 14.65, 38.28], [1.9, 13.28, 36.32], [3.85, 11.89, 36.32], [3.85, 10.52, 34.36], [1.9, 14.65, 34.36], [1.9, 13.28, 32.4], [3.85, 11.89, 32.4], [3.85, 10.49, 30.41], [1.91, 14.6, 30.41], [1.9, 13.16, 28.45], [3.85, 11.79, 28.38], [3.87, 10.26, 26.48], [1.84, 14.75, 26.7], [1.91, 14.15, 49.29], [3.86, 11.01, 49.26], [1.91, 2.23, 48.05], [3.86, 0.88, 48.06], [3.86, 16.03, 46.12], [1.91, 3.63, 46.12], [1.9, 2.25, 44.16], [3.85, 0.87, 44.16], [3.85, 16.03, 42.2], [1.9, 3.63, 42.2], [1.9, 2.26, 40.24], [3.85, 0.87, 40.24], [3.85, 5.01, 38.28], [1.9, 3.63, 38.28], [1.9, 2.26, 36.32], [3.85, 0.87, 36.32], [3.85, 16.03, 34.36], [1.9, 3.63, 34.36], [1.9, 2.26, 32.4], [3.85, 0.87, 32.4], [3.86, 16.01, 30.44], [1.9, 3.71, 30.51], [1.91, 2.42, 28.54], [3.85, 1.08, 28.64], [3.79, 16.02, 26.99], [1.92, 3.48, 26.4], [1.91, 3.13, 49.29], [3.86, 16.52, 49.26]], "relaxed_positions_A": [[0.01, 16.36, 6.72], [1.95, 2.58, 6.71], [1.95, 2.21, 8.56], [1.94, 0.44, 8.57], [3.89, 2.58, 8.59], [0.01, 16.52, 10.58], [1.94, 2.56, 10.56], [1.95, 2.23, 12.49], [1.95, 0.44, 12.49], [0.0, 2.54, 12.49], [0.0, 0.02, 14.44], [1.95, 2.54, 14.44], [1.95, 2.23, 16.39], [1.95, 0.44, 16.39], [0.0, 2.54, 16.39], [0.0, 0.02, 18.34], [1.95, 2.54, 18.34], [1.96, 2.13, 20.24], [1.95, 0.35, 20.23], [3.89, 2.5, 20.19], [0.07, 0.19, 22.32], [1.91, 2.49, 22.08], [2.05, 2.24, 24.07], [1.93, 0.37, 23.87], [3.88, 2.34, 23.96], [0.01, 3.96, 6.72], [1.95, 6.71, 6.71], [1.95, 6.35, 8.56], [1.94, 4.57, 8.57], [3.89, 6.71, 8.59], [0.01, 4.12, 10.58], [1.94, 6.69, 10.56], [1.95, 6.36, 12.49], [1.95, 4.58, 12.49], [0.0, 6.68, 12.49], [0.0, 4.15, 14.44], [1.95, 6.68, 14.44], [1.95, 6.36, 16.39], [1.95, 4.58, 16.39], [0.0, 6.68, 16.39], [0.0, 4.15, 18.34], [1.95, 6.68, 18.34], [1.95, 6.43, 20.31], [1.94, 4.7, 20.28], [0.0, 6.8, 20.4], [0.04, 4.1, 22.22], [1.94, 6.7, 22.45], [1.95, 6.14, 24.18], [1.93, 4.36, 23.89], [3.87, 5.92, 24.86], [0.01, 8.09, 6.72], [1.95, 10.85, 6.71], [1.95, 10.48, 8.56], [1.94, 8.7, 8.57], [3.89, 10.84, 8.59], [0.01, 8.25, 10.58], [1.94, 10.82, 10.56], [1.95, 10.5, 12.49], [1.95, 8.71, 12.49], [0.0, 10.81, 12.49], [0.0, 8.28, 14.44], [1.95, 10.81, 14.44], [1.95, 10.5, 16.39], [1.95, 8.71, 16.39], [0.0, 10.81, 16.39], [0.0, 8.28, 18.34], [1.95, 10.81, 18.34], [1.93, 10.65, 20.3], [1.95, 8.77, 20.45], [0.01, 10.7, 20.35], [-0.0, 8.58, 22.08], [1.95, 10.65, 22.45], [1.96, 11.13, 24.18], [1.92, 7.93, 25.02], [0.0, 10.83, 24.7], [0.01, 12.23, 6.72], [1.95, 14.98, 6.71], [1.95, 14.61, 8.56], [1.94, 12.84, 8.57], [3.89, 14.98, 8.59], [0.01, 12.38, 10.58], [1.94, 14.96, 10.56], [1.95, 14.63, 12.49], [1.95, 12.84, 12.49], [0.0, 14.94, 12.49], [0.0, 12.41, 14.44], [1.95, 14.94, 14.44], [1.95, 14.63, 16.39], [1.95, 12.84, 16.39], [0.0, 14.94, 16.39], [0.0, 12.41, 18.34], [1.95, 14.94, 18.34], [1.98, 14.6, 20.26], [1.96, 12.74, 20.25], [3.9, 14.79, 20.22], [0.04, 13.1, 22.33], [1.94, 14.71, 22.14], [2.05, 15.02, 24.33], [1.96, 12.85, 24.17], [0.02, 14.83, 23.91], [1.9, 7.61, 48.03], [3.84, 6.26, 48.05], [3.84, 4.88, 46.1], [1.89, 9.01, 46.11], [1.89, 7.64, 44.15], [3.84, 6.26, 44.15], [3.84, 4.88, 42.19], [1.89, 9.01, 42.19], [1.89, 7.64, 40.23], [3.84, 6.26, 40.23], [3.84, 10.4, 38.27], [1.89, 9.01, 38.27], [1.89, 7.64, 36.31], [3.84, 6.26, 36.31], [3.84, 4.88, 34.35], [1.89, 9.01, 34.35], [1.89, 7.64, 32.39], [3.84, 6.26, 32.39], [3.84, 4.89, 30.43], [1.89, 9.01, 30.42], [1.91, 7.6, 28.48], [3.85, 6.22, 28.41], [3.85, 4.81, 26.45], [1.91, 8.78, 26.4], [1.9, 8.51, 49.28], [3.84, 5.38, 49.25], [1.9, 13.12, 48.03], [3.84, 11.77, 48.05], [3.84, 10.39, 46.1], [1.89, 14.52, 46.11], [1.89, 13.15, 44.15], [3.84, 11.77, 44.15], [3.84, 10.4, 42.19], [1.89, 14.52, 42.19], [1.89, 13.15, 40.23], [3.84, 11.77, 40.23], [3.84, 15.91, 38.27], [1.89, 14.52, 38.27], [1.89, 13.15, 36.31], [3.84, 11.77, 36.31], [3.84, 10.4, 34.35], [1.89, 14.52, 34.35], [1.89, 13.15, 32.39], [3.84, 11.77, 32.39], [3.84, 10.38, 30.4], [1.89, 14.51, 30.43], [1.88, 13.1, 28.47], [3.83, 11.73, 28.41], [3.86, 10.17, 26.52], [1.85, 14.7, 26.78], [1.9, 14.02, 49.28], [3.84, 10.89, 49.25], [1.9, 2.1, 48.03], [3.84, 0.75, 48.05], [3.84, 15.9, 46.1], [1.89, 3.5, 46.11], [1.89, 2.13, 44.15], [3.84, 0.75, 44.15], [3.84, 15.91, 42.19], [1.89, 3.5, 42.19], [1.89, 2.13, 40.23], [3.84, 0.75, 40.23], [3.84, 4.88, 38.27], [1.89, 3.5, 38.27], [1.89, 2.13, 36.31], [3.84, 0.75, 36.31], [3.84, 15.91, 34.35], [1.89, 3.5, 34.35], [1.89, 2.13, 32.39], [3.84, 0.75, 32.39], [3.83, 15.91, 30.41], [1.89, 3.52, 30.45], [1.86, 2.19, 28.49], [3.81, 0.81, 28.49], [3.79, 16.1, 26.49], [1.9, 3.4, 26.4], [1.9, 3.0, 49.28], [3.84, 16.4, 49.25]], "largest_force_eV_per_A": 0.071}, "notes_on_the_results": {"known_limit": "Where a line on other endings gives only their values, their warnings weren't printed. Such an ending may have a field, charge in its bands, next to no gap or rearranged atoms, as about half of those in a test of junctions did. Our DFT code often warns that a k-mesh, which is shifted off Γ, lacks the crystal's symmetry. For 107 bulk crystals with that warning, the HSE06 gaps were within 0.1 eV of VASP's. Its effect on the slabs is untested. A slab of diamond, Si, Ge or a Si–Ge alloy has its far face, away from the interface, capped with hydrogen, which the counts of atoms include.", "warnings": ["Alone, the slab of SiGe has states deep in its gap, as a face that isn't fully reconstructed does. Its bare levels, the dipole and the work may therefore be far from a real surface's."]}, "run_times": ["structure search with the learned potential PET-MAD and D3 (178 atoms): 460 s on 16 vCPUs (AMD EPYC).", "r²SCAN+rVV10 potentials and edges of a bulk crystal in our DFT code, 2 runs (2 to 5 atoms): 3 to 4 s each on 16 vCPUs (AMD EPYC).", "HSE06 band edges of a bulk crystal in our DFT code, 2 runs (2 to 5 atoms): 4 to 10 s each on 16 vCPUs (AMD EPYC).", "r²SCAN+rVV10 relaxation of a slab in our DFT code, 6 runs (78 to 178 atoms): 76 to 1,765 s each on 16 vCPUs (AMD EPYC, Intel Xeon).", "r²SCAN+rVV10 single point of a slab in our DFT code, 5 runs (78 to 178 atoms): 43 to 227 s each on 16 vCPUs (AMD EPYC)."]}